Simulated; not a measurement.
{"formula": "SrNiSi", "space_group": "Pnma", "property": "orbital make-up of the electronic states", "method": {"name": "r²SCAN, with Löwdin's projections of the states", "program": "our DFT code", "known_error": "In our tests on 61 crystals, our DFT code and VASP agreed within 0.05 eV on a centre and 1 point on a share nine times in ten, but another choice of orbitals often changes a share by 10 to 60% of itself, and typically moves a centre by 0.1 eV, or by 0.3 for an early metal's d and 0.7 for a metal's p."}, "notes": ["Our DFT code projects the states on free atoms' orbitals, made orthogonal by Löwdin's method, and our own script averages over energy, so counts and shares are approximate.", "A shell's centre is the mean energy of the middle 80% of its filled states, over all its element's atoms, and its marks are the means around their 10% and 90% points. Its count includes its share of the bonds, so a formally empty shell has one too.", "Energies are from the Fermi level, and states are counted down to −12 eV, or −17 for Si 3p. A shell may have gaps between its marks, so its centre is a mean and needn't be a level. Weight in a distant band can pull a mark far out, and the centre too.", "Densities of states are of both spins, and are converged to about 5%, except beside narrow peaks and in dips. Those at the Fermi level are averaged over about 0.1 eV, so beside a steep edge they take in its tail.", "The rest of the states lies in shells that aren't named, such as most elements' outer s, or in no orbital, as between the atoms. Most metals' empty p shells aren't projected on, so their neighbours' counts and shares take in part of that weight.", "The empty d shell of Sr is projected on for the shares, and not for the counts.", "The d shell of Sr is wide enough to take in part of the neighbours' states, so its weight at the Fermi level can be too high."], "values": {"filled_shells": {"Ni 3d": {"electrons_per_atom": 9.0, "centre_eV": -2.15, "lower_mark_eV": -3.5, "upper_mark_eV": -1.1}, "Si 3p": {"electrons_per_atom": 3.6, "centre_eV": -2.54, "lower_mark_eV": -4.4, "upper_mark_eV": -0.6}}, "states_at_the_fermi_level_per_eV_per_atom": 0.52, "mean_states_per_eV_per_atom_in_ranges_from_the_fermi_level": {"−1.5 to 0 eV": 0.66, "−0.3 to 0 eV": 0.5, "0 to 0.3 eV": 0.46, "0 to 1.5 eV": 0.47}, "shares_at_the_fermi_level_percent": {"Ni 3d": 36, "Si 3p": 33, "Sr 4d": 22, "the rest": 9}, "states_at_the_fermi_level_per_eV_per_atom_of_its_element": {"Sr 4d": 0.34, "Ni 3d": 0.56, "Si 3p": 0.52}}, "structure": {"cell": {"a": 5.713, "b": 4.074, "c": 11.338}, "sites": [["Sr", "4c", 0.1172, 0.25, 0.146], ["Ni", "4c", 0.0991, 0.25, 0.4545], ["Si", "4c", 0.3732, 0.25, 0.8792]], "relaxed_in": "r²SCAN", "starting_structure": "a guess, made by putting other elements into another crystal's structure, and relaxing or resizing it with learned potentials"}, "ground_state": {"method": "r²SCAN", "program": "our DFT code", "energy_above_hull_meV_per_atom": 13, "magnetic_order": "none"}, "notes_on_the_results": {"notes": ["Within 1.5 eV of the Fermi level the density of states, per eV and atom and averaged over about 0.1 eV, is highest (1.71) at the lower end of that range. Within 1.5 eV of the Fermi level it is lowest (0.30) at +0.40 eV.", "The remaining notes are on the crystal's structure and ground state.", "The crystal lies 13 meV per atom above another structure of this formula, one built by analogy with a form of SrPdSi, in space group P2_13."]}, "run_times": {"this_property": ["Our DFT code, r²SCAN single point with density of states, 2 runs (12 atoms, 162 k-points, 1,152-point k-mesh for the density of states): 65 to 73 s each on 16 vCPUs (Intel Xeon).", "Of these, the runs added for the analysis of the shells (methods run: r²SCAN) used 17 vCPU-minutes.", "Of these, the runs added for the analysis of the Fermi level (methods run: r²SCAN) used 19 vCPU-minutes.", "A calculation may also rest on runs that weren't added for it."]}}